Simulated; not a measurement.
{"property": "how strain changes a point defect's energies", "host": "zinc-blende GaAs", "formula": "GaAs", "defect": "Ca on a site of Ga", "symbol": "Ca_Ga", "method": "Plane-wave PAW DFT, in a supercell of 256 sites with one k-point away from Γ, Gaussian smearing of 0.01 eV and no symmetry, at 0 K and without vibrations, dispersion or spin–orbit coupling. Each charge starts from its own lowest site, structure and spin, which a search of many sites, rebonded shapes and random moves had found in r²SCAN and HSE06, without strain. HSE06 relaxed the atoms to 0.005 eV/Å without strain, and to 0.01 at each strain of the series. DD-r²SCAN and r²SCAN each moved the atoms again, without strain. Each method has its own lattice and elastic constants, and its cutoff's middle is 390 eV in HSE06, 450 eV in DD-r²SCAN and 450 eV in r²SCAN. DD-r²SCAN is a dielectric-dependent global hybrid on r²SCAN, whose 8.6% of exact exchange is the inverse of r²SCAN's optical permittivity. G₀W₀ gives only the slope of the host's gap, on r²SCAN's orbitals and lattice and among 6×6×6 k-points, and warned that its gap or screening isn't converged. Each relaxed cell was searched for lower electronic states. A strained one starts from the unstrained structure and magnetic order, so another form may come lower under strain. Dipoles come from the stress less the perfect supercell's, averaged over the defect's own symmetry. Charged formation energies have Kumagai and Oba's correction, with r²SCAN's static permittivity and its slope in the strain. Their dipoles take the band edge's own slope, in place of the program's estimated offset.", "known_error": "Against measurements, and as a share of their mean size, HSE06 missed the volumes of 12 dopants in Si, Ge, GaAs and diamond by 20% on average, the pressure shifts of 16 levels in Si, Ge, GaAs and InP by 19%, and the traceless dipoles of 6 defects in Si and diamond by 26%, with every clear sign right. Most of those levels' shifts are largely the band's own. No other host was checked, and so no oxide or nitride.", "definitions": "Strain and stress are positive in tension. The conventional cell's a lies along x and its b in the plane of x and y, and tensors are listed as xx, yy, zz, yz, xz and xy. The elastic dipole is minus the formation energy's slope in the strain, with the atoms' chemical potentials fixed. The relaxation volume is that energy's slope in the pressure, where 1 Å³ is 6.24 meV/GPa. It's the crystal's change of volume at a fixed number of sites. An atom's listed neighbours are only its nearest, and may leave out bonds that are over about a tenth longer. A charged defect's values depend on where its electrons go, and have the Fermi level tied to the valence band's top unless they name the conduction band. Where a strain splits either edge, dipoles and slopes take its mean, while the series takes the highest valence state and the lowest conduction one. Under biaxial strain the crystal is a film on the named plane with a free face, and under uniaxial stress a bar along the named direction with free sides, both by linear elasticity.", "notes": [], "host_crystal": {"space_group": "F-43m", "a_b_c_Å": {"HSE06": [5.684, 5.684, 5.684], "DD-r²SCAN": [5.658, 5.658, 5.658], "r²SCAN": [5.668, 5.668, 5.668]}, "volume_per_atom_Å3": {"HSE06": 22.95, "DD-r²SCAN": 22.64, "r²SCAN": 22.76}, "bulk_modulus_GPa": {"HSE06": 72, "DD-r²SCAN": 75, "r²SCAN": 72}, "elastic_constants_in_HSE06_GPa": {"C11": 117, "C12": 50, "C44": 60}, "band_gap_eV": {"HSE06": 1.28, "DD-r²SCAN": 1.4, "r²SCAN": 0.96}, "gap_under_pressure_meV_per_GPa": {"HSE06": 117.0, "DD-r²SCAN": 113.9, "r²SCAN": 110.7, "G₀W₀": 123.9}, "dipole_to_add_per_unit_charge_for_the_conduction_band_in_HSE06_eV": [8.4, 8.4, 8.4, 0.0, 0.0, 0.0]}, "states": [{"charge": -1, "net_spin_μB": 0, "structure_in_HSE06": {"point_group_within_0.04_Å": "-43m", "in_words": "One Ca has 4 As at 2.74 Å, and lies on a site of Ga, which in the perfect crystal has 4 neighbours at a mean 2.46 Å.", "nearest_atoms_Å": ["Ca 0.00 0.00 0.00", "As -1.58 -1.58 -1.58", "As 1.58 1.58 -1.58", "As 1.58 -1.58 1.58", "As -1.58 1.58 1.58"]}, "Bader_charges_and_volumes_in_HSE06": "Ca +1.41 e and 14.8 Å³; the perfect host's As -0.82 e and 29.4 Å³; the perfect host's Ga +0.82 e and 16.5 Å³", "elastic_dipole_eV": {"HSE06": [9.7, 9.7, 9.7, 0.0, 0.0, 0.0], "DD-r²SCAN": [10.0, 10.0, 10.0, 0.0, 0.0, 0.0], "r²SCAN": [9.6, 9.6, 9.6, 0.0, 0.0, 0.0]}, "relaxation_volume_Å3": {"HSE06": 21.5, "DD-r²SCAN": 21.4, "r²SCAN": 21.3}, "relaxation_volume_with_the_Fermi_level_at_the_conduction_band_Å3": {"HSE06": 2.7, "DD-r²SCAN": 3.1, "r²SCAN": 3.6}, "slopes_of_the_formation_energy": {"meV_per_%_of_biaxial_strain": {"(0 0 1)": {"HSE06": -111, "DD-r²SCAN": -115, "r²SCAN": -110}}, "meV_per_%_of_strain_under_uniaxial_stress": {"[1 1 0]": {"HSE06": -54, "DD-r²SCAN": -56, "r²SCAN": -54}}}}], "agreement_of_the_methods": "Each of the defect's volumes and slopes has 3 methods. Of the 4 that aren't close to zero, they agree on every sign, and their range is a median 4% of the largest size.", "series_in_HSE06": {"hydrostatic_pressure": {"volume_change_%": [-1.5, 0.0, 1.5], "pressure_GPa": [1.12, 0.0, -1.04], "band_gap_eV": [1.413, 1.285, 1.158], "charge_-1": {"change_in_formation_energy_meV": [147, 0, -145], "mean_distance_from_Ca_to_its_4_nearest_As_Å": [2.724, 2.737, 2.75]}}, "biaxial_strain_on_(0 0 1)": {"strain_%": [-2.0, -1.0, 0.0, 1.0, 2.0], "stress_GPa": [-2.67, -1.29, 0.0, 1.2, 2.32], "volume_change_per_unit_strain": 1.15, "band_gap_eV": [1.392, 1.342, 1.285, 1.114, 0.947], "rise_of_the_valence_top_beyond_its_mean_slope_meV": [82, 39, 0, 72, 141], "what_spin–orbit_coupling_would_add_to_that_rise_meV": [1, 1, 0, -29, -48], "charge_-1": {"change_in_formation_energy_meV": [122, 68, 0, -188, -378], "mean_distance_from_Ca_to_its_4_nearest_As_Å": [2.718, 2.727, 2.737, 2.747, 2.758]}}, "uniaxial_stress_along_[1 1 0]": {"strain_%": [-1.0, 0.0, 1.0], "stress_GPa": [-1.25, 0.0, 1.19], "volume_change_per_unit_strain": 0.56, "band_gap_eV": [1.27, 1.285, 1.2], "rise_of_the_valence_top_beyond_its_mean_slope_meV": [59, 0, 34], "what_spin–orbit_coupling_would_add_to_that_rise_meV": [-24, 0, -7], "charge_-1": {"change_in_formation_energy_meV": [-9, 0, -93], "mean_distance_from_Ca_to_its_4_nearest_As_Å": [2.732, 2.737, 2.742]}}}, "run_times": ["HSE06 relaxation and search for lower states of the perfect supercell, in the DFT code (256 atoms): 90 s on one H200.", "HSE06 relaxation and search for lower states, in the DFT code (256 atoms): 103 s on one H100.", "HSE06 relaxations and searches for lower states under strain of the perfect supercell, in the DFT code, 3 runs (256 atoms): 169 to 311 s each on one H200.", "HSE06 relaxations and searches for lower states under strain, in the DFT code (256 atoms): 644 s on one H100.", "DD-r²SCAN relaxation and search for lower states of the perfect supercell, in the DFT code (256 atoms): 122 s on one H200.", "DD-r²SCAN relaxation and search for lower states, in the DFT code (256 atoms): 129 s on one H100.", "r²SCAN relaxation and search for lower states of the perfect supercell, in the DFT code (256 atoms): 281 s on 32 vCPUs (AMD EPYC).", "r²SCAN relaxation and search for lower states, in the DFT code (256 atoms): 429 s on 32 vCPUs (Intel Xeon 6975P-C)."]}